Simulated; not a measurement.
{"series": "Diffusion of N along the Σ13 (31-40)[0001] symmetric tilt boundary of metals", "what_changes": "the host", "about": "These values are gathered from the members' own records, and the series may have further members that aren't given here. A pair of members is compared in the methods that have both. The methods disagree on it if two put it in opposite orders, each by more than any stated margin, and it's otherwise too close to tell if one is within that margin. Signs are counted likewise. A percentage is null where the mean size is within the margin. Agreement between methods doesn't show that they're right.", "quantities": [{"quantity": "activation energy in the easiest direction, in eV", "methods_and_checks": [{"for": ["Co (hcp)"], "about": "Each activation energy counts from the lowest state in its own cell, so a boundary that binds the mover can have a higher one than the crystal and still carry more. H, B, C, N and O were made to travel only as interstitials. This sort missed its lab check, of activation energies in metals. Differences between guests in one metal were off by 0.41 eV, or 148% of their measured size. Differences between metals' self-diffusion were off by 0.50 eV, or 54% of their measured size. Most guests' measurements are of the triple product, which includes segregation, and were compared with the route's top over the guest in the perfect crystal. The median of three of our higher-energy boundaries stood for a polycrystal. Each was taken in its easiest direction, though a real polycrystal needs the harder ones too."}, {"for": ["Ru (hcp)"], "about": "r²SCAN forms and saddles in the DFT code, from a learned potential's search, with the other methods as single points on those structures, scaled to their own lattices. They're at 0 K, with one defect in a small periodic cell. Each activation energy counts from the lowest state in its own cell, so a boundary that binds the mover can have a higher one than the crystal and still carry more. H, B, C, N and O were made to travel only as interstitials. This sort missed its lab check, of activation energies in metals. Differences between guests in one metal were off by 0.41 eV, or 148% of their measured size. Differences between metals' self-diffusion were off by 0.50 eV, or 54% of their measured size. Most guests' measurements are of the triple product, which includes segregation, and were compared with the route's top over the guest in the perfect crystal. The median of three of our higher-energy boundaries stood for a polycrystal. Each was taken in its easiest direction, though a real polycrystal needs the harder ones too."}], "members": [{"member": "Co (hcp)"}, {"member": "Ru (hcp)", "r²SCAN": 0.54, "PBEsol": 0.58, "RPBE": 0.51}]}, {"quantity": "segregation energy of the lowest state, in eV (negative where it's bound)", "methods_and_checks": [{"for": ["Co (hcp)"], "about": "Each activation energy counts from the lowest state in its own cell, so a boundary that binds the mover can have a higher one than the crystal and still carry more. H, B, C, N and O were made to travel only as interstitials. This sort missed its lab check, of activation energies in metals. Differences between guests in one metal were off by 0.41 eV, or 148% of their measured size. Differences between metals' self-diffusion were off by 0.50 eV, or 54% of their measured size. Most guests' measurements are of the triple product, which includes segregation, and were compared with the route's top over the guest in the perfect crystal. The median of three of our higher-energy boundaries stood for a polycrystal. Each was taken in its easiest direction, though a real polycrystal needs the harder ones too."}, {"for": ["Ru (hcp)"], "about": "r²SCAN forms and saddles in the DFT code, from a learned potential's search, with the other methods as single points on those structures, scaled to their own lattices. They're at 0 K, with one defect in a small periodic cell. Each activation energy counts from the lowest state in its own cell, so a boundary that binds the mover can have a higher one than the crystal and still carry more. H, B, C, N and O were made to travel only as interstitials. This sort missed its lab check, of activation energies in metals. Differences between guests in one metal were off by 0.41 eV, or 148% of their measured size. Differences between metals' self-diffusion were off by 0.50 eV, or 54% of their measured size. Most guests' measurements are of the triple product, which includes segregation, and were compared with the route's top over the guest in the perfect crystal. The median of three of our higher-energy boundaries stood for a polycrystal. Each was taken in its easiest direction, though a real polycrystal needs the harder ones too."}], "members": [{"member": "Co (hcp)"}, {"member": "Ru (hcp)", "r²SCAN": -1.52, "PBEsol": -1.58, "RPBE": -1.39}]}, {"quantity": "activation energy in the easiest direction less the perfect crystal's, in eV", "methods_and_checks": [{"for": ["Co (hcp)"], "about": "Each activation energy counts from the lowest state in its own cell, so a boundary that binds the mover can have a higher one than the crystal and still carry more. H, B, C, N and O were made to travel only as interstitials. This sort missed its lab check, of activation energies in metals. Differences between guests in one metal were off by 0.41 eV, or 148% of their measured size. Differences between metals' self-diffusion were off by 0.50 eV, or 54% of their measured size. Most guests' measurements are of the triple product, which includes segregation, and were compared with the route's top over the guest in the perfect crystal. The median of three of our higher-energy boundaries stood for a polycrystal. Each was taken in its easiest direction, though a real polycrystal needs the harder ones too."}, {"for": ["Ru (hcp)"], "about": "r²SCAN forms and saddles in the DFT code, from a learned potential's search, with the other methods as single points on those structures, scaled to their own lattices. They're at 0 K, with one defect in a small periodic cell. Each activation energy counts from the lowest state in its own cell, so a boundary that binds the mover can have a higher one than the crystal and still carry more. H, B, C, N and O were made to travel only as interstitials. This sort missed its lab check, of activation energies in metals. Differences between guests in one metal were off by 0.41 eV, or 148% of their measured size. Differences between metals' self-diffusion were off by 0.50 eV, or 54% of their measured size. Most guests' measurements are of the triple product, which includes segregation, and were compared with the route's top over the guest in the perfect crystal. The median of three of our higher-energy boundaries stood for a polycrystal. Each was taken in its easiest direction, though a real polycrystal needs the harder ones too."}], "members": [{"member": "Co (hcp)"}, {"member": "Ru (hcp)", "r²SCAN": -0.47, "PBEsol": -0.48, "RPBE": -0.37}]}, {"quantity": "activation energy of that mover's dilute flux in the easiest direction less the perfect crystal's, in eV (with the segregation energy counted)", "methods_and_checks": [{"for": ["Co (hcp)"], "about": "Each activation energy counts from the lowest state in its own cell, so a boundary that binds the mover can have a higher one than the crystal and still carry more. H, B, C, N and O were made to travel only as interstitials. This sort missed its lab check, of activation energies in metals. Differences between guests in one metal were off by 0.41 eV, or 148% of their measured size. Differences between metals' self-diffusion were off by 0.50 eV, or 54% of their measured size. Most guests' measurements are of the triple product, which includes segregation, and were compared with the route's top over the guest in the perfect crystal. The median of three of our higher-energy boundaries stood for a polycrystal. Each was taken in its easiest direction, though a real polycrystal needs the harder ones too."}, {"for": ["Ru (hcp)"], "about": "r²SCAN forms and saddles in the DFT code, from a learned potential's search, with the other methods as single points on those structures, scaled to their own lattices. They're at 0 K, with one defect in a small periodic cell. Each activation energy counts from the lowest state in its own cell, so a boundary that binds the mover can have a higher one than the crystal and still carry more. H, B, C, N and O were made to travel only as interstitials. This sort missed its lab check, of activation energies in metals. Differences between guests in one metal were off by 0.41 eV, or 148% of their measured size. Differences between metals' self-diffusion were off by 0.50 eV, or 54% of their measured size. Most guests' measurements are of the triple product, which includes segregation, and were compared with the route's top over the guest in the perfect crystal. The median of three of our higher-energy boundaries stood for a polycrystal. Each was taken in its easiest direction, though a real polycrystal needs the harder ones too."}], "members": [{"member": "Co (hcp)"}, {"member": "Ru (hcp)", "r²SCAN": -1.99, "PBEsol": -2.06, "RPBE": -1.75}]}]}